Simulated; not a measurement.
{"film": "amorphous InGaZnO₄ of low density (5.53 g/cm³)", "defect": "one added O", "series": "Added O atoms in amorphous InGaZnO₄ of low density (5.53 g/cm³), from site to site", "method": "Plane-wave PAW DFT in our DFT code, at the one k-point (¼, ¼, ¼) and at the film's own fixed lattice. r²SCAN found the structures, with the middle of a smooth cutoff at 330 eV in the searches and then at 540 eV. HSE06, DD-PBE0 and HISS are single points at those structures, at 510 eV. DD-PBE0 has 1/ε∞ = 0.292 of exact exchange, by the film's calculated ε∞, and HISS is a double range-separated hybrid. An even number of electrons was relaxed without spin, and then tested for a lower magnetic state in r²SCAN, but in the hybrids only at a peroxide's saddles with a narrow gap. \"HSE06, relaxed\" is no single point, but has each structure converged again in HSE06. At each charge DFT relaxed starting structures about the site. Where a first round of those gave a form of the wanted sort, with an even number of electrons, a learned potential proposed more. The lowest form of that sort was taken, which needn't be the lowest in the cell. Where hops were searched, it then settled, step by step, into any lower minimum that it reaches with its charge kept, either over less than 0.2 eV or, if that minimum is no hop away, by a way no higher than its lowest hop. The film wasn't annealed about it. At −2 the added O is an oxide ion like the rest, and is taken to be the one that is left over when all O are matched to the perfect film's sites by the least movement. At 0 two O are bonded, as a peroxide. The first starts lay within about 3.5 Å of the chosen O, and were followed wherever they relaxed to. The charge −1, which has one hole within 4.2 Å of the added O, was searched from their forms. A single hole counts as trapped if two atoms have at least 0.45 of its spin in r²SCAN, by Hirshfeld's moments. r²SCAN tends to spread a hole, and to distort the film too little about it. It may find none where a hybrid would, and the hybrids' single points may bind one too weakly. That, or a missed form, would make the correlation energy U too low. So a hole was also relaxed in HSE06 directly, with the metals pushed back from one O near the defect, and the spin set there. It began from r²SCAN's lowest minimum, or from the form with no hole, and r²SCAN's starts may include its result. In \"HSE06, relaxed\", levels and comparisons between sites take the lower of the two forms, unless that hole went over 4.2 Å away. Where it's over 0.1 eV the lower, those comparisons leave out the other methods' values that involve this charge, as a film's means always do. They leave out those values in every method where HSE06's hole didn't stay at the defect, and r²SCAN's lies over 0.2 eV above one that spread or went elsewhere. A hop moves the defect by over 1.5 Å, or changes which anions are bonded to each other. It keeps its charge all the way, and in r²SCAN has a barrier back of at least 0.15 eV. Ways on which the charge leaves for a band weren't aimed at, and don't count. An oxide ion often moves by pushing on the next, so any O within 3 Å of it may make that move. But where the spare's own place moves no more than 1.5 Å, it's called a rearrangement, and isn't ranked among the ion's hops. A peroxide's paths were searched without spin, so a lower one on which its two holes part would be missed. A hop's barrier is r²SCAN's highest saddle over the start, with no zero-point energy or correction for images. Where it has several, those within 0.1 eV of that one were tested too, and some lower ones, as where its prefactor is large. So was every saddle at which a peroxide's bond is over 1.6 Å long, or shared with a third O, as the hybrids raise those. Its rate adds the waiting time over any of them that lengthens the wait by a quarter or more in some method. An untested one may still be the slowest. A rate is along that one way, and counts no time in any minimum but the start. A hop's end may fall further. A single hop may be undone, so these aren't the activation energies of diffusion. Climbing-image nudged elastic bands (NEBs) ran towards the likeliest neighbouring minima. A saddle was sought at each hump, and any that converged was relaxed down both sides, until saddles, or NEBs with no hump, joined the two ends, or a few rounds had run. The lowest hops found are given, with each sort of end in turn. Rates are from harmonic transition-state theory with quantum modes and no thermal expansion, times Skodje and Truhlar's tunnelling factor for a parabolic barrier. A prefactor is one saddle's rate divided by exp(−barrier/kT), so it includes the zero-point energy, which the barrier leaves out. Every method's rate has r²SCAN's prefactor, in which any other mode within 15 cm⁻¹ of zero counts as 15. The modes are the whole cell's, at the lower cutoff. Structures and charges are r²SCAN's. A way that was still unjoined after a few rounds of NEBs was dropped, unless those put it under every joined hop, in which case more were run. In, Ga and Zn count as bonded to O, F or N within 2.65, 2.35 and 2.5 Å, and to Cl within 0.35 more. Two anions are bonded within 2.1 Å, or 2.3 with Cl. A metal's count of O leaves out an added O₂. Its bond to O is broken or made if it passes that length by 0.15 Å on both sides.", "film's_making": "The film is modelled by 8 cubic, periodic and stoichiometric cells of 168 atoms, with no surface and no hydrogen of their own. A learned potential cooled each from a melt, at 10 K/ps from 1,900 to 700 K, in a swollen box that it then released, which left it less dense, with wider voids. r²SCAN relaxed the cells to zero pressure, though a cube keeps a shear stress of about 1 GPa, and aged them: it put a vacancy (neutral, and +2) or a proton at each O, or a hydride beside each metal atom, relaxed, undid that and relaxed again, and kept any form that was over 0.04 eV lower with no O–O or metal–metal bond. A wider search can still find lower ones. A sputtered or ALD film isn't made so, and its structure may differ.", "known_errors": "At 14 sites of seven such defects in two compositions, r²SCAN's search was repeated with about twice the starts and paths. Two, of F and Cl in an O's place, found lower starts and hadn't ended. Of the others' 14 lowest barriers, eight stayed within 0.05 eV, and six fell, by 3 to 23%, so a lower hop is often missed. Converged again in cells four times as large, in r²SCAN at the lower cutoff, 13 barriers moved by 0.06 eV (root mean square; 4% of their mean), and one of them by about 20%. Another, which moves 26 atoms, didn't converge there. At the same structures, 94 r²SCAN barriers, none of them O₂'s, differed in VASP by 0.05 eV (root mean square; 4% of their mean), and the oxide ion's by 9%. Against the RPA at the same structures, 131 barriers of F, Cl, N₂ and the oxide ion differed by 8% in r²SCAN, 4% in HSE06, 5% in DD-PBE0 and 14% in HISS (root mean squares, over their mean of 1.3 eV). But 31 of a peroxide were on average 5% under the RPA's in r²SCAN, and 28% over it in HSE06, 33% in DD-PBE0 and 55% in HISS. These defects' prefactors weren't tested, and nor was the harmonic approximation.", "lab_check": "We know of no measured barrier or rate that is surely this defect's, so these values are unchecked.", "cell": {"atoms": "In24 Ga24 Zn24 O96", "side_Å": 13.16, "film's_density_g/cm³": 5.53}, "site": "cell 4, site 130, an O that was chosen at random, apart from its cell's others", "charges": [{"charge": "−2", "start": {"it_is": "an oxide ion", "its_anions": [{"atom": "O", "its_metals_(and_how_many_O_each_has)": "Ga at 1.90 Å (5 O), In at 2.03 Å (4 O), In at 2.11 Å (6 O)", "Bader_charge_e": -1.3}]}, "other_charges'_lowest_forms,_with_electrons_at_the_conduction_edge": {"0": {"away_Å": 5.3, "over_this_start,_with_that_move_but_no_barrier_eV": {"r²SCAN": 2.15, "HSE06": 2.44, "DD-PBE0": 3.32, "HISS": 3.01, "HSE06, relaxed": 2.51}}, "−1": {"away_Å": 0.2, "over_this_start,_with_that_move_but_no_barrier_eV": {"r²SCAN": 1.3, "HSE06": 1.63, "DD-PBE0": 2.09, "HISS": 2.0, "HSE06, relaxed": 1.65}}}, "search": "22 relaxations at neighbouring places, 22 NEBs and 21 saddles, some of which may be the same", "hops": [{"hop": "the spare oxide ion moves on", "the_spare's_place_moves,_whichever_O_takes_it,_by_Å": 3.24, "saddles_on_the_way": 3, "film's_change": {"furthest_move": "O by 2.13 Å", "move_over_0.5_Å": "4 O, 1 In and 1 Zn", "bonds_broken": "2 In–O, 2 Ga–O and 1 Zn–O", "bonds_made": "5 In–O, 2 Ga–O and 1 Zn–O"}, "saddle": {"its_unstable_mode_moves_most": "O", "moving_O's_metals": "Zn at 1.97 Å (4 O), In at 2.21 Å (5 O), In at 2.26 Å (6 O)", "atoms_within_3.5_Å_of_the_moving_O_xyz": "O 0.00 0.00 0.00; Zn 1.28 0.78 -1.27; In -1.68 1.29 0.64; In -1.04 -1.90 0.66; Ga 1.82 -1.30 1.25; O -1.38 -0.02 2.21; O 0.94 -2.46 0.04; O -0.63 2.67 -0.53; Ga 1.12 -2.17 -1.76; O -2.58 -1.59 -0.75; O 2.13 -0.67 -2.21; Ga -2.02 -1.03 -2.38; O 0.41 1.23 -3.02; O -0.36 -1.70 -2.79; O 2.43 2.19 -0.43; Zn 0.18 0.76 3.24; Ga -0.98 2.20 -2.30; O 1.55 -0.64 2.99; O 3.37 -0.43 0.67", "imaginary_wavenumber_cm⁻¹": 110}, "end": {"it_is": "an oxide ion", "its_anions": [{"atom": "O", "its_metals_(and_how_many_O_each_has)": "Ga at 1.88 Å (5 O), In at 2.09 Å (6 O), In at 2.10 Å (5 O)", "Bader_charge_e": -1.29}]}, "end_over_the_start_eV": {"r²SCAN": 0.75, "HSE06": 0.77, "DD-PBE0": 0.75, "HISS": 0.79, "HSE06, relaxed": 0.76}, "barrier_eV": {"r²SCAN": 1.2, "HSE06": 1.21, "DD-PBE0": 1.18, "HISS": 1.16, "HSE06, relaxed": 1.22}, "barrier's_range_across_methods": {"eV": 0.06, "percent_of_their_mean": 5}, "zero-point_change_eV": 0.01, "rates": {"100 °C": {"prefactor_THz": 2.1, "log10_of_the_rate_per_second": {"r²SCAN": -3.8, "HSE06": -4.0, "DD-PBE0": -3.7, "HISS": -3.3, "HSE06, relaxed": -4.1}, "range_in_decades": 0.8}, "250 °C": {"prefactor_THz": 2.2, "log10_of_the_rate_per_second": {"r²SCAN": 0.8, "HSE06": 0.7, "DD-PBE0": 0.9, "HISS": 1.2, "HSE06, relaxed": 0.6}, "range_in_decades": 0.6}, "400 °C": {"prefactor_THz": 2.3, "log10_of_the_rate_per_second": {"r²SCAN": 3.4, "HSE06": 3.3, "DD-PBE0": 3.5, "HISS": 3.7, "HSE06, relaxed": 3.2}, "range_in_decades": 0.5}}}, {"hop": "the spare oxide ion moves on", "the_spare's_place_moves,_whichever_O_takes_it,_by_Å": 6.62, "saddles_on_the_way": 4, "film's_change": {"furthest_move": "O by 2.12 Å", "move_over_0.5_Å": "8 O, 1 In, 3 Zn and 1 Ga", "bonds_broken": "3 In–O, 2 Ga–O and 4 Zn–O", "bonds_made": "3 In–O, 2 Ga–O and 8 Zn–O"}, "saddle": {"its_unstable_mode_moves_most": "Zn", "moving_O's_metals": "Zn at 1.97 Å (4 O), In at 2.05 Å (5 O), Ga at 2.11 Å (5 O)", "atoms_within_3.5_Å_of_the_moving_O_xyz": "O 0.00 0.00 0.00; Zn 1.07 1.26 1.07; In 0.53 -1.89 0.58; Ga -2.06 -0.03 0.48; O -1.91 1.82 0.60; Zn 0.70 0.59 -2.57; O -0.29 -2.26 -1.60; O -1.74 -0.87 2.15; O -2.70 -1.31 -0.74; O 0.88 3.01 0.26; O 1.77 -1.29 2.29; O 0.46 1.41 2.94; O -1.15 0.29 -3.11; Ga -2.02 -1.26 -2.50; O 2.14 -0.67 -2.68"}, "end": {"it_is": "an oxide ion", "its_anions": [{"atom": "O", "its_metals_(and_how_many_O_each_has)": "Zn at 1.90 Å (4 O), Zn at 1.95 Å (4 O), In at 2.17 Å (6 O)", "Bader_charge_e": -1.27}]}, "end_over_the_start_eV": {"r²SCAN": 0.68, "HSE06": 0.7, "DD-PBE0": 0.69, "HISS": 0.7, "HSE06, relaxed": 0.7}, "barrier_eV": {"r²SCAN": 1.63, "HSE06": 1.76, "DD-PBE0": 1.83, "HISS": 2.0, "HSE06, relaxed": 1.71}, "barrier's_range_across_methods": {"eV": 0.37, "percent_of_their_mean": 21}, "notes": ["It has no rates, as the start or the saddle has another imaginary mode, or the saddle none.", "Much of the cell rearranges on the way, so its barrier and prefactor may depend strongly on the cell's size."]}], "barriers_of_the_other_hops_that_were_found,_in_r²SCAN_at_the_lower_cutoff_eV": [1.74, 1.75, 1.86]}, {"charge": "0", "start": {"it_is": "a peroxide ion", "bonds": ["O–O at 1.474 Å"], "its_anions": [{"atom": "O", "its_metals_(and_how_many_O_each_has)": "Ga at 1.91 Å (4 O), Zn at 2.02 Å (4 O)", "Bader_charge_e": -0.72}, {"atom": "O", "its_metals_(and_how_many_O_each_has)": "Zn at 1.90 Å (3 O), In at 2.20 Å (5 O)", "Bader_charge_e": -0.68}]}, "other_charges'_lowest_forms,_with_electrons_at_the_conduction_edge": {"−1": {"away_Å": 5.4, "over_this_start,_with_that_move_but_no_barrier_eV": {"r²SCAN": -0.85, "HSE06": -0.81, "DD-PBE0": -1.23, "HISS": -1.01, "HSE06, relaxed": -0.85}}, "−2": {"away_Å": 5.3, "over_this_start,_with_that_move_but_no_barrier_eV": {"r²SCAN": -2.15, "HSE06": -2.44, "DD-PBE0": -3.32, "HISS": -3.01, "HSE06, relaxed": -2.51}}}, "search": "36 relaxations at neighbouring places, 15 NEBs and 18 saddles, some of which may be the same", "hops": [{"hop": "the O–O bond passes to another pair of O", "saddles_on_the_way": 2, "film's_change": {"furthest_move": "O by 2.38 Å", "move_over_0.5_Å": "2 O", "bonds_broken": "2 In–O and 2 Zn–O", "bonds_made": "3 In–O and 1 Zn–O"}, "saddle": {"its_unstable_mode_moves_most": "O", "bonds": ["O–O at 1.940 Å", "O–O at 1.965 Å"], "its_anions": [{"atom": "O", "its_metals_(and_how_many_O_each_has)": "Ga at 1.88 Å (4 O), In at 2.15 Å (5 O), In at 2.17 Å (6 O)", "Bader_charge_e": -1.05}, {"atom": "O", "its_metals_(and_how_many_O_each_has)": "Ga at 1.88 Å (4 O), Zn at 2.01 Å (4 O), In at 2.20 Å (6 O)", "Bader_charge_e": -1.08}, {"atom": "O", "its_metals_(and_how_many_O_each_has)": "Zn at 1.93 Å (4 O), In at 2.42 Å (6 O)", "Bader_charge_e": -0.6}], "moving_O's_metals": "Zn at 1.93 Å (4 O), In at 2.42 Å (6 O)", "atoms_within_3.5_Å_of_the_moving_O_xyz": "O 0.00 0.00 0.00; Zn 1.35 -1.14 0.77; O -1.39 -1.35 -0.11; O 1.33 1.42 0.26; In -1.87 0.22 -1.53; Zn 0.32 2.59 -1.03; Ga 1.05 1.64 2.11; O 0.20 -2.12 2.04; O -0.77 1.71 -2.29; Ga -2.67 -0.81 1.16; O -3.02 0.82 0.20; O 1.94 0.05 2.54; O -0.60 2.19 2.44", "imaginary_wavenumber_cm⁻¹": 370}, "end": {"it_is": "a peroxide ion", "bonds": ["O–O at 1.478 Å"], "its_anions": [{"atom": "O", "its_metals_(and_how_many_O_each_has)": "Ga at 1.91 Å (4 O), In at 2.16 Å (5 O), In at 2.58 Å (6 O)", "Bader_charge_e": -0.76}, {"atom": "O", "its_metals_(and_how_many_O_each_has)": "Zn at 2.01 Å (5 O), In at 2.17 Å (6 O)", "Bader_charge_e": -0.66}]}, "end_over_the_start_eV": {"r²SCAN": 0.0, "HSE06": -0.03, "DD-PBE0": -0.05, "HISS": -0.08, "HSE06, relaxed": -0.03}, "barrier_eV": {"r²SCAN": 0.81, "HSE06": 1.21, "DD-PBE0": 1.31, "HISS": 1.56, "HSE06, relaxed": 1.22}, "barrier's_range_across_methods": {"eV": 0.74, "percent_of_their_mean": 61}, "zero-point_change_eV": -0.07, "rates": {"100 °C": {"prefactor_THz": 24.0, "log10_of_the_rate_per_second": {"r²SCAN": 2.4, "HSE06": -3.0, "DD-PBE0": -4.3, "HISS": -7.6, "HSE06, relaxed": -3.1}, "range_in_decades": 10.0}, "250 °C": {"prefactor_THz": 17.0, "log10_of_the_rate_per_second": {"r²SCAN": 5.4, "HSE06": 1.5, "DD-PBE0": 0.6, "HISS": -1.8, "HSE06, relaxed": 1.5}, "range_in_decades": 7.2}, "400 °C": {"prefactor_THz": 14.0, "log10_of_the_rate_per_second": {"r²SCAN": 7.1, "HSE06": 4.1, "DD-PBE0": 3.4, "HISS": 1.5, "HSE06, relaxed": 4.0}, "range_in_decades": 5.6}}}], "barriers_of_the_other_hops_that_were_found,_in_r²SCAN_at_the_lower_cutoff_eV": [0.95, 1.42, 1.69, 1.72], "notes": ["r²SCAN's search also met a minimum 0.41 eV under the start, with the defect 3.7 Å away and 5 of the atoms moved by over 0.5 Å.", "In r²SCAN, HSE06, DD-PBE0, HISS and relaxed HSE06, another charge's lowest form lies under the top of every hop that was found, so it may sooner change its charge in a film that has free electrons. Doing so in place may take more."]}], "note_on_the_runs": "A run of rough relaxations has up to four, with the time of all and the steps of the longest.", "run_times": ["rough r²SCAN relaxations of a search, in our DFT code, 15 runs (169 atoms): 374 to 1,634 s each on 4 vCPUs (AMD EPYC, Intel Xeon).", "rough r²SCAN bands, with their saddles and descents, in our DFT code, 37 runs (169 atoms): 261 to 6,377 s each on 4 vCPUs (AMD EPYC, Intel Xeon).", "r²SCAN saddle search and single point, in our DFT code, 3 runs (169 atoms): 295 to 406 s each on 8 vCPUs (AMD EPYC 9755).", "single points in HSE06, DD-PBE0, HISS, with the search for lower states, in our DFT code, 6 runs (169 atoms): 40 to 45 s each on one H100.", "HSE06 saddle search and single point, in our DFT code, 3 runs (169 atoms): 29 to 62 s each on one H100.", "r²SCAN relaxation and single point, in our DFT code, 3 runs (169 atoms): 238 to 277 s each on 8 vCPUs (AMD EPYC 9755).", "HSE06 relaxation and single point, in our DFT code, 3 runs (169 atoms): 23 to 24 s each on one H100.", "the whole cell's rough r²SCAN force constants, by finite differences, in our DFT code, 5 runs (169 atoms): 176 to 214 s each on one H100."]}